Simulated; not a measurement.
{"title": "I dissolved in TiSi₂, between its sites and at its vacancies", "series": ["I in silicides, at vacancies", "I in silicides, between the sites", "Light impurities in TiSi₂, at Si vacancies", "Light impurities in TiSi₂, at Ti vacancies", "Light impurities in TiSi₂, between the sites"], "method": "Plane-wave PAW DFT in VASP 6.6.1, in a neutral periodic cell of the ideal crystal, of fixed size, with no spin–orbit coupling. The supercells have no spin, though PBEsol tested the guest's main structures for a moment. The learned potentials PET-OMat-S 1.0 and PET-MAD-S 1.6 proposed structures and shaped the optimiser's steps, and give none of the values. r²SCAN relaxed them with quicker settings: a coarse 2×2×2 k-mesh, a smearing of 0.2 eV, a cutoff of 400 eV, and softer PAW datasets, some with fewer semicore shells. Those also gave the guest's force constants, by central differences with the host held still. Its final energies are single points at 500 eV, with the recommended or harder datasets, on a 5×5×5 mesh in the coarse mesh's density (Harris's energy), extrapolated from a smearing of 0.1 eV to none. For those each structure was given any symmetry that it had within 0.1 Å, and stretched to those datasets' lattice, which was relaxed at 800 eV. r²SCAN+rVV10, PBEsol and RPBE gave single points at those structures on the coarse mesh, stretched to each one's own lattice (for r²SCAN+rVV10 only to first order, by the pressure), and take r²SCAN's correction for the mesh and its force constants. Each relaxed its own gases and elements.", "search": "Each potential relaxed the guest from starts all over the crystal and within 2.8 Å of each vacancy, and shook the lowest forms. Forms with a neighbour of another element in the vacancy, and the guest at that neighbour's site, were also sought. r²SCAN screened the unlike low ones by single points, and relaxed the likeliest. A lower form can be missed, and the guest meets no other defect or guest. Twenty random cases were searched again, harder and from another seed but with the same potentials. They gave no lower interstitial, and one trap that was 0.04 eV lower. ", "definitions": "A solution energy is that of putting one guest atom in the crystal, in the lowest form found, and is positive where that costs energy. It's static unless it has the zero-point energies, of the guest and the gas alone. At a vacancy the guest may take the empty site or lie beside it, and the removed atom joins its own pure element (diamond-cubic Si; hexagonal close-packed Ti), so those energies are lower in a crystal that is poor in that element, and the sites are not for one equilibrium. A binding energy is that gained when an interstitial guest meets a vacancy that is already there. A solubility is the guests per host atom in equilibrium with 1 bar of each named gas, for an ideal gas and guests that don't meet. Above about −2 it only says how far the guest's activity must fall for the solution to be dilute, and any compound that the guest forms with the host would cap it. Values at a temperature count the guest's own harmonic vibrations and its equivalent places, but not the host's vibrations, expansion, melting or changes of phase, which can be worth a decade or two. A relaxation volume is the defect's swelling of the crystal at a fixed shape: the rise in the cell's pressure times its volume, over the bulk modulus for an even scaling of the perfect crystal. A free crystal's can differ much where the crystal is anisotropic or its atoms shift under pressure, and a small one even in sign. The strain energy is roughly what the even swelling would release, and hasn't been taken off.", "known_errors": "We found no sound measurement for this sort of guest and host, so these values are unchecked. In tests, a still finer mesh moved solution and binding energies by up to 0.07 eV (6%) in eight cases, harder datasets at 600 eV by up to 0.04 eV (1%) in six, and a self-consistent density moved five solution energies by up to 0.03 eV (1%). Seventeen metals' vacancies were within 3% of a second program's. The fine mesh's own correction can be 0.6 eV (20 to 60%), so the other methods, which borrow it, aren't wholly independent. The cell's size wasn't tested. Relaxation volumes come from the coarse mesh, and were up to 12% off for five interstitials, and probably about 20% for copper's vacancy, though one doubtful test gave 50%.", "doubts": ["Some of these results are doubtful; see the notes after them."], "host": {"name": "TiSi₂", "structure": "the C54 phase", "space_group": "Fddd (70)", "r²SCAN lattice constants, Å": [4.783, 8.236, 8.526], "r²SCAN bulk modulus, under a uniform stretch with no relaxation, GPa": 151, "supercell": "96 sites, about 12 Å or more from their images", "formation energy, eV per atom": {"r²SCAN": -0.52, "r²SCAN+rVV10": -0.55, "PBEsol": -0.67, "RPBE": -0.52}, "r²SCAN mean Bader charges, e": {"Ti": 1.23, "Si": -0.62}}, "forms": {"as an interstitial": {"solution energy, eV": {"from I₂ gas": {"static": {"r²SCAN": 4.83, "r²SCAN+rVV10": 4.61, "PBEsol": 4.46, "RPBE": 5.05}, "with zero-point energies": {"r²SCAN": 4.85, "r²SCAN+rVV10": 4.64, "PBEsol": 4.49, "RPBE": 5.08}}, "from HI, leaving H₂": {"static": {"r²SCAN": 4.91, "r²SCAN+rVV10": 4.68, "PBEsol": 4.55, "RPBE": 5.09}, "with zero-point energies": {"r²SCAN": 4.93, "r²SCAN+rVV10": 4.7, "PBEsol": 4.57, "RPBE": 5.12}}}, "agreement": "r²SCAN, r²SCAN+rVV10, PBEsol and RPBE put the static solution energy from I₂ gas from 4.46 to 5.05 eV, a spread of 12% of r²SCAN's value.", "log₁₀ of the solubility in this form": {"under I₂": {"100 °C": {"r²SCAN": -70.9, "r²SCAN+rVV10": -68.0, "PBEsol": -65.9, "RPBE": -73.9}, "400 °C": {"r²SCAN": -41.6, "r²SCAN+rVV10": -40.0, "PBEsol": -38.9, "RPBE": -43.3}, "800 °C": {"r²SCAN": -28.0, "r²SCAN+rVV10": -27.0, "PBEsol": -26.3, "RPBE": -29.0}}, "under HI and H₂": {"100 °C": {"r²SCAN": -72.6, "r²SCAN+rVV10": -69.5, "PBEsol": -67.7, "RPBE": -75.1}, "400 °C": {"r²SCAN": -42.8, "r²SCAN+rVV10": -41.1, "PBEsol": -40.1, "RPBE": -44.2}, "800 °C": {"r²SCAN": -28.9, "r²SCAN+rVV10": -27.8, "PBEsol": -27.2, "RPBE": -29.7}}}, "r²SCAN's lowest form": {"form": "The guest is on a site of Si, 0.13 Å from its centre. Site with no atom of its own within 0.7 Å: Si (2.5 Å from the guest). An atom of Si (3.2 Å from the guest) lies off the sites, or shares one. An atom of Si (3.2 Å from the guest) lies off the sites, or shares one.", "guest's nearest atoms' distances, Å": {"Ti": [2.65, 2.65, 2.73, 2.73, 2.89], "Si": [2.79, 2.79, 2.99, 2.99, 3.22, 3.22, 3.24, 3.24, 3.32, 3.32]}, "guest's Bader charge, e": -0.65, "guest's Bader volume, Å³": 22.3, "quanta of the guest's vibrations, meV": [19, 21, 23], "relaxation volume, Å³": 28.4, "strain energy of the fixed cell, eV": 0.28, "atoms around the guest (x y z from it, Å)": "Ti -1.23 -0.92 -2.15; Ti 1.23 -0.92 2.15; Ti -2.47 1.17 0.00; Ti 2.47 1.17 0.00; Si -1.43 0.60 2.33; Si 1.43 0.60 -2.33; Ti 0.00 -2.89 0.00; Si -2.48 -1.67 0.00; Si 2.48 -1.67 0.00; Si -0.94 3.02 -0.64; Si 0.94 3.02 0.64; Si -1.43 1.65 -2.39; Si 1.43 1.65 2.39; Si -1.22 -2.22 2.15; Si 1.22 -2.22 -2.15"}}, "at the Si vacancy": {"lone vacancy's formation energy, eV": {"r²SCAN": 2.46, "r²SCAN+rVV10": 2.6, "PBEsol": 2.92, "RPBE": 2.37}, "solution energy, with the making of the vacancy, eV": {"from I₂ gas": {"static": {"r²SCAN": 2.63, "r²SCAN+rVV10": 2.4, "PBEsol": 2.22, "RPBE": 2.9}, "with zero-point energies": {"r²SCAN": 2.66, "r²SCAN+rVV10": 2.43, "PBEsol": 2.25, "RPBE": 2.93}}, "from HI, leaving H₂": {"static": {"r²SCAN": 2.71, "r²SCAN+rVV10": 2.47, "PBEsol": 2.31, "RPBE": 2.94}, "with zero-point energies": {"r²SCAN": 2.73, "r²SCAN+rVV10": 2.49, "PBEsol": 2.33, "RPBE": 2.97}}}, "binding energy, eV": {"static": {"r²SCAN": 4.66, "r²SCAN+rVV10": 4.81, "PBEsol": 5.16, "RPBE": 4.52}, "with zero-point energies": {"r²SCAN": 4.65, "r²SCAN+rVV10": 4.81, "PBEsol": 5.16, "RPBE": 4.52}}, "agreement": "r²SCAN, r²SCAN+rVV10, PBEsol and RPBE put the static binding energy from 4.52 to 5.16 eV, a spread of 14% of r²SCAN's value.", "log₁₀ of the vacancies per host atom that would trap half of the guests": {"100 °C": {"r²SCAN": -63.0, "r²SCAN+rVV10": -65.1, "PBEsol": -69.8, "RPBE": -61.2}, "400 °C": {"r²SCAN": -35.0, "r²SCAN+rVV10": -36.1, "PBEsol": -38.8, "RPBE": -34.0}, "800 °C": {"r²SCAN": -22.0, "r²SCAN+rVV10": -22.7, "PBEsol": -24.4, "RPBE": -21.4}}, "in r²SCAN": {"form": "The guest is on a site of Si, 0.05 Å from its centre.", "guest's nearest atoms' distances, Å": {"Ti": [2.61, 2.61, 2.73, 2.73, 2.83], "Si": [2.8, 2.8, 2.82, 2.97, 2.97, 3.23, 3.23, 3.28, 3.28]}, "guest's Bader charge, e": -0.7, "guest's Bader volume, Å³": 21.8, "quanta of the guest's vibrations, meV": [21, 21, 24], "relaxation volume, Å³": 11.0, "strain energy of the fixed cell, eV": 0.04, "atoms around the guest (x y z from it, Å)": "Ti 1.23 -0.80 2.16; Ti -1.23 -0.80 -2.16; Ti 2.40 1.30 -0.01; Ti -2.40 1.30 0.01; Si 1.40 0.67 -2.33; Si -1.40 0.67 2.33; Si 0.00 2.82 0.00; Ti 0.00 -2.83 0.00; Si 2.51 -1.59 0.01; Si -2.51 -1.59 -0.01; Si 1.21 2.07 2.16; Si -1.21 2.07 -2.16; Si 1.22 -2.15 -2.15; Si -1.22 -2.15 2.15"}}, "at the Ti vacancy": {"lone vacancy's formation energy, eV": {"r²SCAN": 4.17, "r²SCAN+rVV10": 4.26, "PBEsol": 4.15, "RPBE": 3.83}, "solution energy, with the making of the vacancy, eV": {"from I₂ gas": {"static": {"r²SCAN": 6.59, "r²SCAN+rVV10": 6.38, "PBEsol": 5.82, "RPBE": 6.41}, "with zero-point energies": {"r²SCAN": 6.62, "r²SCAN+rVV10": 6.4, "PBEsol": 5.84, "RPBE": 6.44}}, "from HI, leaving H₂": {"static": {"r²SCAN": 6.67, "r²SCAN+rVV10": 6.45, "PBEsol": 5.9, "RPBE": 6.45}, "with zero-point energies": {"r²SCAN": 6.69, "r²SCAN+rVV10": 6.47, "PBEsol": 5.92, "RPBE": 6.48}}}, "binding energy, eV": {"static": {"r²SCAN": 2.41, "r²SCAN+rVV10": 2.5, "PBEsol": 2.8, "RPBE": 2.47}, "with zero-point energies": {"r²SCAN": 2.41, "r²SCAN+rVV10": 2.5, "PBEsol": 2.8, "RPBE": 2.47}}, "agreement": "r²SCAN, r²SCAN+rVV10, PBEsol and RPBE put the static binding energy from 2.41 to 2.80 eV, a spread of 16% of r²SCAN's value.", "log₁₀ of the vacancies per host atom that would trap half of the guests": {"100 °C": {"r²SCAN": -33.4, "r²SCAN+rVV10": -34.6, "PBEsol": -38.7, "RPBE": -34.3}, "400 °C": {"r²SCAN": -18.9, "r²SCAN+rVV10": -19.5, "PBEsol": -21.8, "RPBE": -19.4}, "800 °C": {"r²SCAN": -12.2, "r²SCAN+rVV10": -12.6, "PBEsol": -14.0, "RPBE": -12.5}}, "in r²SCAN": {"form": "The guest is on a site of Si, 0.1 Å from its centre. An atom of Si (3.0 Å from the guest) stands on a site of Ti.", "guest's nearest atoms' distances, Å": {"Ti": [2.66, 2.75, 2.77, 2.78], "Si": [2.81, 2.87, 2.88, 2.89, 2.96, 3.04, 3.23, 3.26, 3.27, 3.33]}, "guest's Bader charge, e": -0.59, "guest's Bader volume, Å³": 22.5, "quanta of the guest's vibrations, meV": [18, 20, 21], "relaxation volume, Å³": 15.4, "strain energy of the fixed cell, eV": 0.08, "atoms around the guest (x y z from it, Å)": "Ti 1.24 -0.72 -2.24; Ti -2.36 1.39 -0.14; Ti 0.02 -2.77 -0.08; Ti 2.43 1.35 -0.10; Si -1.31 0.67 -2.40; Si 0.06 2.87 -0.12; Si -2.46 -1.51 -0.06; Si 1.57 0.86 2.26; Si 2.55 -1.50 -0.14; Si -1.43 -1.11 2.45; Si -1.17 2.23 2.02; Si 1.37 -2.17 2.01; Si -1.19 -2.06 -2.25; Si 1.24 2.10 -2.26"}}}, "notes_on_the_results": {"doubts": ["The fixed cell holds 0.28 eV of strain with the lowest interstitial, and in a larger one its energy would probably be lower by half of that or more."]}, "run_times": ["a perfect crystal, relaxed in r²SCAN in VASP, 4 runs (2 to 6 atoms): 74 to 2,178 s each on 32 vCPUs (AMD EPYC, Intel Xeon).", "a perfect crystal, relaxed in PBEsol in VASP, 3 runs (2 to 6 atoms): 35 to 829 s each on 32 vCPUs (AMD EPYC).", "a perfect crystal, relaxed in RPBE in VASP, 3 runs (2 to 6 atoms): 33 to 1,400 s each on 32 vCPUs (AMD EPYC, Intel Xeon).", "a perfect crystal, relaxed in r²SCAN+rVV10 in VASP, 3 runs (2 to 6 atoms): 77 to 1,338 s each on 32 vCPUs (AMD EPYC).", "a reference gas, relaxed in r²SCAN in VASP, with its vibrations, 3 runs (2 atoms): 191 to 381 s each on 16 vCPUs (AMD EPYC, Intel Xeon).", "a reference gas, relaxed in PBEsol in VASP, with its vibrations, 3 runs (2 atoms): 65 to 195 s each on 16 vCPUs (AMD EPYC).", "a reference gas, relaxed in RPBE in VASP, with its vibrations, 3 runs (2 atoms): 65 to 102 s each on 16 vCPUs (AMD EPYC).", "a reference gas, relaxed in r²SCAN+rVV10 in VASP, with its vibrations, 3 runs (2 atoms): 435 to 550 s each on 16 vCPUs (AMD EPYC, Intel Xeon).", "single points in r²SCAN and r²SCAN+rVV10 in VASP, with Bader charges by critic2, and r²SCAN's levels on the fine mesh, 10 runs (95 to 97 atoms): 1,942 to 7,224 s each on 32 vCPUs (AMD EPYC, Intel Xeon).", "a PBEsol single point in VASP, on the coarse mesh, 10 runs (95 to 97 atoms): 364 to 635 s each on 16 vCPUs (AMD EPYC, Intel Xeon).", "a RPBE single point in VASP, on the coarse mesh, 10 runs (95 to 97 atoms): 398 to 665 s each on 16 vCPUs (AMD EPYC, Intel Xeon).", "a search for forms and paths with the learned potential PET-OMat-S 1.0, which only proposes structures (97 atoms): 2,184 s on 8 vCPUs (AMD EPYC).", "a search for forms and paths with the learned potential PET-MAD-S 1.6, which only proposes structures (97 atoms): 1,928 s on 8 vCPUs (AMD EPYC).", "the choice of the next runs, with any further paths from the learned potential PET-OMat-S 1.0, 14 runs: 3 to 114 s each on 4 vCPUs (AMD EPYC, Intel Xeon).", "a r²SCAN single point in VASP, to screen a proposed structure, 130 runs (95 to 97 atoms): 284 to 1,154 s each on 16 vCPUs (AMD EPYC, Intel Xeon).", "a r²SCAN relaxation in VASP, with the guest's force constants, 5 runs (96 to 97 atoms): 1,060 to 2,169 s each on 32 vCPUs (AMD EPYC, Intel Xeon).", "a r²SCAN search for a saddle in VASP, with the guest's force constants and a descent to its ends, 10 runs (97 atoms): 755 to 8,588 s each on 32 vCPUs (AMD EPYC, Intel Xeon).", "a r²SCAN search for a saddle in VASP, from an elastic band, with the guest's force constants and a descent to its ends (97 atoms): 5,104 s on 32 vCPUs (AMD EPYC).", "PBEsol single points in VASP, with and without spin, 4 runs (96 to 97 atoms): 921 to 1,430 s each on 16 vCPUs (AMD EPYC).", "a search for single sites' forms with the learned potential PET-MAD-S 1.6, which only proposes structures, 2 runs (95 atoms): 234 to 394 s each on 4 vCPUs (AMD EPYC).", "a search for single sites' forms with the learned potential PET-OMat-S 1.0, which only proposes structures, 2 runs (95 atoms): 161 to 222 s each on 4 vCPUs (AMD EPYC).", "a r²SCAN relaxation in VASP, 2 runs (95 atoms): 651 to 795 s each on 32 vCPUs (AMD EPYC).", "a search for the guest's forms at a vacancy with the learned potential PET-OMat-S 1.0, which only proposes structures, 4 runs (96 atoms): 98 to 176 s each on 8 vCPUs (AMD EPYC).", "a search for the guest's forms at a vacancy with the learned potential PET-MAD-S 1.6, which only proposes structures, 2 runs (96 atoms): 154 to 316 s each on 8 vCPUs (AMD EPYC)."]}